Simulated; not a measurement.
{"series": "Selective deposition: Y(MeCp)₃ [tris(methylcyclopentadienyl)yttrium] on a layer of BuSH [butanethiol] on each surface", "what_changes": "the surface", "about": "These values are gathered from the members' own records, and the series may have further members that aren't given here. A pair of members is compared in the methods that have both. The methods disagree on it if two put it in opposite orders, each by more than any stated margin, and it's otherwise too close to tell if one is within that margin. Signs are counted likewise. A percentage is null where the mean size is within the margin. Agreement between methods doesn't show that they're right.", "quantities": [{"quantity": "the whole precursor's adsorption energy on the full layer, in eV", "methods_and_checks": ["Plane-wave PAW DFT on slabs in the DFT code. Learned potentials proposed the structures, r²SCAN+rVV10 converged them, and any other method is a single point on those. Energies have no zero-point terms. Each member has the fastest of its searched reactions, by transition-state theory at 250 °C and 10 Pa, so the sort can change along the series. A product can fall back until its by-product leaves, or until a further step uses it up, which is assumed to take a second. An H atom that splits off an arriving molecule on a metal is assumed not to return. The layer is one packing in a small periodic cell, on an ideal slab, and a missing molecule repeats in every cell. A real layer has a range of gaps, and boundaries and dirt, and can spread aside to make room. A co-reactant can also change it, as by hydrolysing a silane's remaining ligands. So these numbers don't say whether a real film grows. No barrier in a layer has been checked against a measurement. Forty cases on layers were searched again, from another seed and with twice the effort. In r²SCAN+rVV10, 76 bound states moved by 0.06 eV on average (5% of the binding), and three were lower by 0.2 to 0.9 eV. 126 reactions' tops moved by 0.15 eV (13% of their mean distance from the gas's level): 12 were lower by 0.2 to 1.3 eV, and 14 higher by 0.2 to 1.0. So the fastest rate at 250 °C moved over a hundredfold on 17 of 75 faces. Both searches share their potentials and their rules for sites, and can miss the same path. These are calculated steps on ideal slabs, and no forecast of whether or where a film grows, even where the methods agree. A rule that we built on such steps called 22 of 50 published cases of selective deposition rightly (44%), where always saying “no selectivity” gets 25."], "members": [{"member": "amorphous HfO₂ with 6.7 OH per nm²", "r²SCAN+rVV10": -0.92, "rev-vdW-DF2": -0.83, "optB88-vdW": -1.26, "HSE06-D3(BJ)": -0.92, "ωB97M-V": -1.11}]}, {"quantity": "the energy of the fastest reaction's top on the full layer, from the reactants, in eV"}, {"quantity": "the whole precursor's adsorption energy on the layer with one molecule missing, in eV", "methods_and_checks": ["Plane-wave PAW DFT on slabs in the DFT code. Learned potentials proposed the structures, r²SCAN+rVV10 converged them, and any other method is a single point on those. Energies have no zero-point terms. Each member has the fastest of its searched reactions, by transition-state theory at 250 °C and 10 Pa, so the sort can change along the series. A product can fall back until its by-product leaves, or until a further step uses it up, which is assumed to take a second. An H atom that splits off an arriving molecule on a metal is assumed not to return. The layer is one packing in a small periodic cell, on an ideal slab, and a missing molecule repeats in every cell. A real layer has a range of gaps, and boundaries and dirt, and can spread aside to make room. A co-reactant can also change it, as by hydrolysing a silane's remaining ligands. So these numbers don't say whether a real film grows. No barrier in a layer has been checked against a measurement. Forty cases on layers were searched again, from another seed and with twice the effort. In r²SCAN+rVV10, 76 bound states moved by 0.06 eV on average (5% of the binding), and three were lower by 0.2 to 0.9 eV. 126 reactions' tops moved by 0.15 eV (13% of their mean distance from the gas's level): 12 were lower by 0.2 to 1.3 eV, and 14 higher by 0.2 to 1.0. So the fastest rate at 250 °C moved over a hundredfold on 17 of 75 faces. Both searches share their potentials and their rules for sites, and can miss the same path. These are calculated steps on ideal slabs, and no forecast of whether or where a film grows, even where the methods agree. A rule that we built on such steps called 22 of 50 published cases of selective deposition rightly (44%), where always saying “no selectivity” gets 25."], "members": [{"member": "amorphous HfO₂ with 6.7 OH per nm²", "r²SCAN+rVV10": -1.41, "rev-vdW-DF2": -1.2, "optB88-vdW": -1.65, "HSE06-D3(BJ)": -1.43, "ωB97M-V": -1.63}]}, {"quantity": "the energy of the fastest reaction's top on the layer with one molecule missing, from the reactants, in eV"}]}